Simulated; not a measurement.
{"material": "amorphous Ge₂₀As₁₆Ga₁₅Se₂₈.₄S₂₀.₆", "family": "chalcogenide glasses", "design": {"Ge": 20, "As": 16, "Sb": 0, "Si": 0, "Ga": 15, "chalcogens": {"Se": 58, "S": 42}}, "nominal_atomic_percent": {"Ge": 20, "As": 16, "Ga": 15, "Se": 28.42, "S": 20.58}, "method": "One small cell of this glass, which a learned potential quenched from the melt. r²SCAN-D3 in the DFT code relaxed the atoms without spin, in a cell whose volume the potential had set, and HSE06 was run on the result. A gap lies between a cell's highest filled and lowest empty levels at Γ. The gap without tail states leaves about four orbitals per hundred atoms out of each band. The formation energy is from the elements' crystals, with no correction. The quench is many orders of magnitude faster than any real melt's, and the glass has no hydrogen or pores, so a deposited film may be denser or lighter. This composition may crystallise or unmix when it is really melted. In tests r²SCAN-D3 lowered the potential's resting cells by 20 to 75 meV/atom, so the potential's structures are approximate.", "check_against_measurements": "None of these values has been checked against measurements.", "atoms_in_the_cell": {"As": 14, "Ga": 12, "Ge": 16, "S": 17, "Se": 23}, "shows_crystalline_order": false, "formation_energy_ev_per_atom": -0.27, "r2scan_gap_ev": 0.96, "r2scan_gap_without_tail_states_ev": 1.567, "hse06_gap_ev": 1.314, "hse06_gap_without_tail_states_ev": 2.037, "relaxation": {"converged": true, "steps": 15, "energy_change_ev": -2.301, "largest_force_left_ev_per_angstrom": 0.044}, "structure_from_the_learned_potential": {"cubic_cell_side_angstrom": 12.864, "positions_angstrom": {"As": [[0.311, 9.688, 11.659], [12.444, 10.882, 0.818], [12.212, 7.385, 11.71], [1.725, 11.168, 2.03], [9.067, 10.695, 4.716], [10.449, 8.034, 10.046], [5.654, 2.507, 12.305], [10.352, 5.283, 6.962], [0.902, 3.814, 8.435], [2.404, 4.044, 10.391], [10.765, 7.093, 0.823], [7.141, 2.175, 1.415], [11.297, 10.409, 10.159], [4.083, 5.891, 6.514]], "Ga": [[7.079, 10.295, 9.554], [3.663, 1.697, 7.956], [4.551, 12.13, 12.803], [5.539, 12.429, 4.986], [1.955, 1.713, 11.141], [8.934, 0.683, 9.538], [2.299, 1.014, 4.754], [6.663, 7.706, 12.621], [5.68, 2.714, 3.29], [8.433, 4.266, 1.397], [3.854, 8.152, 0.973], [5.295, 4.899, 0.04]], "Ge": [[6.271, 6.361, 3.143], [3.745, 8.173, 7.476], [7.467, 11.787, 12.202], [11.332, 3.808, 8.76], [7.116, 1.843, 6.923], [7.628, 7.821, 6.592], [3.147, 9.757, 5.498], [9.284, 0.92, 5.939], [12.396, 3.73, 4.369], [11.352, 9.1, 2.099], [1.711, 9.124, 3.48], [11.097, 0.546, 3.008], [12.052, 5.183, 2.021], [0.538, 12.668, 7.917], [0.979, 6.193, 7.801], [11.987, 3.451, 12.241]], "S": [[6.043, 8.29, 1.929], [5.588, 7.054, 5.196], [6.378, 11.899, 1.256], [0.729, 4.63, 0.382], [12.625, 1.399, 11.745], [5.421, 0.256, 7.202], [2.632, 2.673, 6.231], [4.512, 6.94, 11.976], [10.619, 3.366, 1.189], [3.1, 10.337, 0.336], [4.28, 0.795, 3.494], [2.302, 7.301, 2.326], [7.786, 12.601, 4.308], [5.171, 10.246, 4.715], [10.909, 12.056, 5.065], [4.303, 3.388, 9.382], [10.558, 4.408, 10.767]], "Se": [[8.175, 5.723, 7.793], [2.575, 0.055, 9.44], [1.896, 6.264, 5.57], [3.533, 1.479, 0.244], [11.598, 7.254, 7.796], [10.089, 2.539, 4.262], [7.684, 5.543, 12.316], [2.245, 7.565, 9.258], [8.508, 5.742, 3.264], [8.642, 11.517, 8.266], [8.107, 9.448, 11.692], [12.323, 8.634, 4.186], [6.363, 3.511, 5.433], [0.544, 1.754, 3.197], [9.22, 10.146, 2.385], [12.65, 10.362, 8.203], [1.747, 11.795, 5.781], [9.278, 0.385, 11.895], [5.613, 12.01, 10.574], [4.567, 4.797, 2.412], [7.415, 2.477, 9.171], [6.011, 8.411, 8.512], [10.893, 1.498, 8.304]]}}, "structure_relaxed_by_dft": {"cubic_cell_side_angstrom": 12.864, "positions_angstrom": {"As": [[0.309, 9.905, 11.481], [12.338, 10.987, 0.645], [12.463, 7.504, 11.531], [1.644, 11.137, 1.836], [9.252, 10.853, 4.515], [10.657, 8.032, 9.888], [5.605, 2.459, 12.375], [10.353, 5.122, 7.099], [0.786, 3.853, 8.367], [2.337, 4.024, 10.297], [10.896, 7.155, 0.496], [7.166, 2.127, 1.483], [11.309, 10.488, 9.927], [4.131, 6.376, 6.797]], "Ga": [[7.069, 10.057, 9.642], [3.607, 1.707, 7.792], [4.478, 11.949, 12.84], [5.579, 12.439, 4.931], [1.808, 1.744, 10.959], [8.79, 0.589, 9.616], [2.433, 1.029, 4.515], [6.71, 7.632, 12.767], [5.816, 2.747, 3.421], [8.431, 4.232, 1.468], [3.843, 8.086, 1.051], [5.279, 4.817, 0.142]], "Ge": [[6.248, 6.351, 3.373], [3.814, 8.768, 7.789], [7.423, 11.683, 12.326], [11.292, 3.727, 8.975], [7.203, 1.872, 6.932], [7.81, 7.754, 6.999], [3.059, 9.742, 5.422], [9.344, 0.703, 6.164], [12.617, 3.192, 4.996], [11.319, 9.115, 1.865], [1.648, 9.137, 3.391], [10.942, 0.793, 2.891], [12.281, 5.536, 1.988], [0.333, 12.86, 7.418], [0.987, 6.239, 7.847], [11.99, 3.431, 12.416]], "S": [[5.982, 8.254, 2.025], [5.597, 7.347, 5.296], [6.269, 11.719, 1.317], [0.806, 4.632, 0.293], [12.617, 1.366, 11.913], [5.429, 0.32, 7.116], [2.6, 2.655, 6.001], [4.551, 6.928, 12.063], [10.704, 3.62, 1.426], [3.058, 10.184, 0.276], [4.414, 0.842, 3.37], [2.094, 7.314, 2.11], [7.852, 12.725, 4.246], [5.085, 10.336, 4.541], [11.24, 11.912, 4.426], [4.192, 3.447, 9.153], [10.552, 4.386, 10.968]], "Se": [[8.257, 5.6, 8.058], [2.317, 0.129, 9.192], [1.953, 6.348, 5.663], [3.463, 1.308, 0.101], [11.567, 7.262, 7.676], [10.162, 2.567, 4.658], [7.609, 5.458, 12.368], [2.172, 7.651, 9.271], [8.507, 5.805, 3.318], [8.475, 11.374, 8.299], [8.171, 9.386, 11.825], [12.268, 8.601, 4.006], [6.245, 3.617, 5.603], [0.544, 1.782, 3.11], [9.081, 9.912, 2.298], [12.509, 10.523, 7.865], [1.74, 11.817, 5.472], [9.254, 0.191, 11.959], [5.646, 11.884, 10.653], [4.58, 4.843, 2.575], [7.356, 2.458, 9.24], [6.291, 7.945, 8.966], [10.884, 1.38, 8.573]]}}, "run_times": ["a learned potential's quench at 0.5 K/ps in LAMMPS, 4 melts to a run, 4 runs (399 to 401 atoms): 6,656 to 9,335 s each on 4 vCPUs (AMD EPYC).", "a learned potential's quench of 6 small cells in LAMMPS (78 atoms): 418 s on 4 vCPUs (AMD EPYC).", "r²SCAN-D3 relaxation, 6 runs (78 to 82 atoms): 167 to 214 s each on 16 vCPUs (Intel Xeon).", "r²SCAN-D3 single point, 6 runs (78 to 82 atoms): 11 to 20 s each on 16 vCPUs (Intel Xeon).", "HSE06 single point, 6 runs (78 to 82 atoms): 41 to 56 s each on 16 vCPUs (Intel Xeon)."]}